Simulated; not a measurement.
{"series": "Adsorption of Hhfac on H-ended Si", "what_changes": "the face", "about": "These values are gathered from the members' own records, and the series may have further members that aren't given here. A pair of members is compared in the methods that have both. The methods disagree on it if two put it in opposite orders, each by more than any stated margin, and it's otherwise too close to tell if one is within that margin. Signs are counted likewise. A percentage is null where the mean size is within the margin. Agreement between methods doesn't show that they're right.", "quantities": [{"quantity": "adsorption energy, in eV", "methods_and_checks": ["Plane-wave PAW DFT, with one adsorbate in a periodic slab's cell. A learned potential proposed the poses, r²SCAN+rVV10 relaxed the best, and the other functionals took its lowest structure, which they relaxed again on metals and left as it was elsewhere, so another form may be lower in them. Each value is for the lowest structure found in which the adsorbate stays whole, counted from the clean slab and the free adsorbate, and is negative for binding. A member that reacted in every start, or in effect in its lowest structure, is missing. Reactions weren't searched for and no barrier was calculated, so a member with no remark on a lower product may be only metastable too. Members can also differ in their cell, as each one's coverage shows, and unlike surfaces in their slab's thickness and in how fully they're ended."], "members": [{"member": "Si(100)-(2×1), with one H on each dimer atom", "note": "0.8 per nm²; no bond to the surface; the search also met a lower product of a reaction, at -1.67 eV in r²SCAN+rVV10; its class is unchecked against measurements", "r²SCAN+rVV10": -0.38, "rev-vdW-DF2": -0.34, "RPBE-D3": -0.26, "HSE06-D3": -0.37, "ωB97M-V": -0.44}, {"member": "Si(110), with one H on each top Si atom", "note": "0.8 per nm²; no bond to the surface; the search also met a lower product of a reaction, at -1.51 eV in r²SCAN+rVV10; its class is unchecked against measurements", "r²SCAN+rVV10": -0.46, "rev-vdW-DF2": -0.41, "RPBE-D3": -0.32, "HSE06-D3": -0.42, "ωB97M-V": -0.51}, {"member": "Si(111), with one H on each top Si atom", "note": "0.9 per nm²; no bond to the surface; the search also met a lower product of a reaction, at -1.61 eV in r²SCAN+rVV10; its class is unchecked against measurements", "r²SCAN+rVV10": -0.38, "rev-vdW-DF2": -0.35, "RPBE-D3": -0.29, "HSE06-D3": -0.39, "ωB97M-V": -0.43}], "agreement": {"margin": 0.05, "all methods": {"on_each_member's_sign": {"agree": 3, "disagree": 0}, "on_each_pair's_order": {"agree": 0, "disagree": 0, "too_close_to_tell": 3}}, "rev-vdW-DF2 against r²SCAN+rVV10": {"on_each_member's_sign": {"agree": 3, "disagree": 0}, "on_each_pair's_order": {"agree": 2, "disagree": 0, "too_close_to_tell": 1}, "mean_difference": 0.04, "mean_absolute_difference_as_percent_of_the_mean_size": 9.8, "mean_absolute_difference_in_changes_between_members_as_percent_of_their_mean_size": 25.0}, "RPBE-D3 against r²SCAN+rVV10": {"on_each_member's_sign": {"agree": 3, "disagree": 0}, "on_each_pair's_order": {"agree": 1, "disagree": 0, "too_close_to_tell": 2}, "mean_difference": 0.117, "mean_absolute_difference_as_percent_of_the_mean_size": 28.7, "mean_absolute_difference_in_changes_between_members_as_percent_of_their_mean_size": 62.5}, "HSE06-D3 against r²SCAN+rVV10": {"on_each_member's_sign": {"agree": 3, "disagree": 0}, "on_each_pair's_order": {"agree": 0, "disagree": 0, "too_close_to_tell": 3}, "mean_difference": 0.0133, "mean_absolute_difference_as_percent_of_the_mean_size": 4.9, "mean_absolute_difference_in_changes_between_members_as_percent_of_their_mean_size": 62.5}, "ωB97M-V against r²SCAN+rVV10": {"on_each_member's_sign": {"agree": 3, "disagree": 0}, "on_each_pair's_order": {"agree": 2, "disagree": 0, "too_close_to_tell": 1}, "mean_difference": -0.0533, "mean_absolute_difference_as_percent_of_the_mean_size": 13.1, "mean_absolute_difference_in_changes_between_members_as_percent_of_their_mean_size": 12.5}}}]}